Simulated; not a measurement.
{"series": "The 180° wall on (10-10), the zigzag inversion boundary IDB*, in AlN alloyed with La, in arrangement 1", "what_changes": "the share of its Al that is replaced", "about": "These values are gathered from the members' own records, and the series may have further members that aren't given here. A pair of members is compared in the methods that have both. The methods disagree on it if two put it in opposite orders, each by more than any stated margin, and it's otherwise too close to tell if one is within that margin. Signs are counted likewise. A percentage is null where the mean size is within the margin. Agreement between methods doesn't show that they're right.", "quantities": [{"quantity": "the wall's energy, in mJ/m²", "methods_and_checks": ["Plane-wave PAW DFT at 0 K in the DFT code. The structures are r²SCAN+rVV10's, and the other methods are single points on those, scaled to their own lattices. No directly measured wall energy was found to check these against."], "members": [{"member": "4.6%", "r²SCAN+rVV10": 224.0, "r²SCAN": 212.0, "PBEsol": 215.0, "LDA": 228.0, "HSE06": 212.0}, {"member": "8.3%", "r²SCAN+rVV10": 167.0, "r²SCAN": 157.0, "PBEsol": 160.0, "LDA": 170.0, "HSE06": 156.0}, {"member": "13.0%", "note": "As those two cells relaxed, 1 of their 108 rows moved by over a third of a reversal, so the walls aren't all flat.", "r²SCAN+rVV10": 198.0, "r²SCAN": 186.0, "PBEsol": 183.0, "LDA": 197.0, "HSE06": 181.0}, {"member": "20.4%", "r²SCAN+rVV10": 150.0, "r²SCAN": 140.0, "PBEsol": 135.0, "LDA": 147.0, "HSE06": 134.0}], "agreement": {"margin": 10.0, "all methods": {"on_each_member's_sign": {"agree": 4, "disagree": 0}, "on_each_pair's_order": {"agree": 6, "disagree": 0}}, "r²SCAN against r²SCAN+rVV10": {"on_each_member's_sign": {"agree": 4, "disagree": 0}, "on_each_pair's_order": {"agree": 6, "disagree": 0}, "mean_difference": -11.0, "mean_absolute_difference_as_percent_of_the_mean_size": 6.0, "mean_absolute_difference_in_changes_between_members_as_percent_of_their_mean_size": 3.2}, "PBEsol against r²SCAN+rVV10": {"on_each_member's_sign": {"agree": 4, "disagree": 0}, "on_each_pair's_order": {"agree": 6, "disagree": 0}, "mean_difference": -11.5, "mean_absolute_difference_as_percent_of_the_mean_size": 6.2, "mean_absolute_difference_in_changes_between_members_as_percent_of_their_mean_size": 11.9}, "LDA against r²SCAN+rVV10": {"on_each_member's_sign": {"agree": 4, "disagree": 0}, "on_each_pair's_order": {"agree": 6, "disagree": 0}, "mean_difference": 0.75, "mean_absolute_difference_as_percent_of_the_mean_size": 1.5, "mean_absolute_difference_in_changes_between_members_as_percent_of_their_mean_size": 9.9}, "HSE06 against r²SCAN+rVV10": {"on_each_member's_sign": {"agree": 4, "disagree": 0}, "on_each_pair's_order": {"agree": 6, "disagree": 0}, "mean_difference": -14.0, "mean_absolute_difference_as_percent_of_the_mean_size": 7.6, "mean_absolute_difference_in_changes_between_members_as_percent_of_their_mean_size": 8.7}}}, {"quantity": "the mean barrier to one step of the wall, in mJ/m²", "methods_and_checks": ["Plane-wave PAW DFT at 0 K in the DFT code. The structures are r²SCAN+rVV10's, and the other methods are single points on those, scaled to their own lattices. These barriers are for a periodic cell, and none has been checked against a measurement. In AlN eight defects' effects on one changed by 100% of their mean size, on average, in a cell of twice the area. The wall was held flat, so that all the rows of atoms in one plane reverse together. A wall that moves row by row meets lower barriers."], "members": [{"member": "4.6%", "r²SCAN+rVV10": 524.0, "r²SCAN": 521.0, "PBEsol": 482.0, "LDA": 507.0, "HSE06": 518.0}, {"member": "8.3%", "r²SCAN+rVV10": 562.0, "r²SCAN": 561.0, "PBEsol": 510.0, "LDA": 537.0, "HSE06": 558.0}, {"member": "13.0%", "note": "As those two cells relaxed, 1 of their 108 rows moved by over a third of a reversal, so the walls aren't all flat.", "r²SCAN+rVV10": 564.0, "r²SCAN": 561.0, "PBEsol": 510.0, "LDA": 537.0, "HSE06": 558.0}, {"member": "20.4%", "r²SCAN+rVV10": 478.0, "r²SCAN": 479.0, "PBEsol": 442.0, "LDA": 457.0, "HSE06": 485.0}], "agreement": {"margin": 10.0, "all methods": {"on_each_member's_sign": {"agree": 4, "disagree": 0}, "on_each_pair's_order": {"agree": 5, "disagree": 0, "too_close_to_tell": 1}}, "r²SCAN against r²SCAN+rVV10": {"on_each_member's_sign": {"agree": 4, "disagree": 0}, "on_each_pair's_order": {"agree": 5, "disagree": 0, "too_close_to_tell": 1}, "mean_difference": -1.5, "mean_absolute_difference_as_percent_of_the_mean_size": 0.4, "mean_absolute_difference_in_changes_between_members_as_percent_of_their_mean_size": 4.7}, "PBEsol against r²SCAN+rVV10": {"on_each_member's_sign": {"agree": 4, "disagree": 0}, "on_each_pair's_order": {"agree": 5, "disagree": 0, "too_close_to_tell": 1}, "mean_difference": -46.0, "mean_absolute_difference_as_percent_of_the_mean_size": 8.6, "mean_absolute_difference_in_changes_between_members_as_percent_of_their_mean_size": 21.6}, "LDA against r²SCAN+rVV10": {"on_each_member's_sign": {"agree": 4, "disagree": 0}, "on_each_pair's_order": {"agree": 5, "disagree": 0, "too_close_to_tell": 1}, "mean_difference": -22.5, "mean_absolute_difference_as_percent_of_the_mean_size": 4.2, "mean_absolute_difference_in_changes_between_members_as_percent_of_their_mean_size": 11.5}, "HSE06 against r²SCAN+rVV10": {"on_each_member's_sign": {"agree": 4, "disagree": 0}, "on_each_pair's_order": {"agree": 5, "disagree": 0, "too_close_to_tell": 1}, "mean_difference": -2.25, "mean_absolute_difference_as_percent_of_the_mean_size": 1.1, "mean_absolute_difference_in_changes_between_members_as_percent_of_their_mean_size": 13.9}}}]}